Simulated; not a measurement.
{"series": "Local modes of H_i in monoclinic HfO₂, by charge", "what_changes": "the charge", "about": "These values are gathered from the members' own records, and the series may have further members that aren't given here. A pair of members is compared in the methods that have both. The methods disagree on it if two put it in opposite orders, each by more than any stated margin, and it's otherwise too close to tell if one is within that margin. Signs are counted likewise. A percentage is null where the mean size is within the margin. Agreement between methods doesn't show that they're right.", "quantities": [{"quantity": "the harmonic wavenumber of the highest local vibrational mode of the defect's light atoms and their neighbours, in cm⁻¹", "methods_and_checks": ["Plane-wave PAW DFT in VASP, by finite displacements, in cells of 64 to 224 sites. Each method relaxes the defect itself, on one fixed lattice. A mode counts as local only outside the host's phonon bands, so a defect with none may still vibrate faster than one whose mode lies in a gap between them. Another method's value is for the mode that is highest in r²SCAN, though it may not be that method's own highest. It's r²SCAN's value times their ratio, which may be from a smaller cell or fewer k-points. A small v is a vacancy. For modes of H, r²SCAN passed a check against 43 measured lines, mostly stretches, in Si, Ge, III–V and II–VI compounds and oxides. Taking the anharmonic fundamental where one is given, it was 3.3% off on average and 12% at worst, and its changes between defects in one host were 15% off, with the right sign in all 61 that were over 3%. Ten of those stretches have only a harmonic value, which was 5% too high on average. With the same anharmonic shifts, HSE06 was about 4% off (mostly too high), PBEsol 6% (mostly too low) and RPBE 3%."], "members": [{"member": "-1", "note": "In r²SCAN it lies 87% above the host's phonon bands. The light atom with the largest share is H (98%), which is nearest to Hf at 1.97 Å and Hf at 1.99 Å.", "r²SCAN": 1538.0, "HSE06": 1510.0, "RPBE": 1528.0}, {"member": "+1", "note": "In r²SCAN it lies 325% above the host's phonon bands. The light atom with the largest share is H (94%), which is nearest to O at 0.98 Å and Hf at 2.35 Å.", "r²SCAN": 3485.0, "HSE06": 3551.0, "PBEsol": 3244.0, "RPBE": 3416.0}], "agreement": {"margin": 10.0, "all methods": {"on_each_member's_sign": {"agree": 2, "disagree": 0}, "on_each_pair's_order": {"agree": 1, "disagree": 0}}, "HSE06 against r²SCAN": {"on_each_member's_sign": {"agree": 2, "disagree": 0}, "on_each_pair's_order": {"agree": 1, "disagree": 0}, "mean_difference": 19.0, "mean_absolute_difference_as_percent_of_the_mean_size": 1.9, "mean_absolute_difference_in_changes_between_members_as_percent_of_their_mean_size": 4.8}, "RPBE against r²SCAN": {"on_each_member's_sign": {"agree": 2, "disagree": 0}, "on_each_pair's_order": {"agree": 1, "disagree": 0}, "mean_difference": -39.5, "mean_absolute_difference_as_percent_of_the_mean_size": 1.6, "mean_absolute_difference_in_changes_between_members_as_percent_of_their_mean_size": 3.0}}}]}